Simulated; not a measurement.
{"property": "nucleation of a metal on a surface: a small cluster, flat against heaped", "metal": "W", "atoms": 6, "substrate": "α-cristobalite SiO₂(101) with 4.9 Si–H per nm²", "series": ["W clusters on α-cristobalite SiO₂(101) with 4.9 Si–H per nm², by the number of atoms", "Clusters of 6 atoms on α-cristobalite SiO₂(101) with 4.9 Si–H per nm², by the metal", "Clusters of 6 W atoms, by the substrate"], "slab": "The slab was cut from the bulk crystal, with two sheets of tetrahedra. Its lowest layers are held at the bulk's places, and their cut bonds are capped with H. Its top was annealed with the learned potential PET-MAD-S 1.6, and r²SCAN+rVV10 then chose among several forms. Its cell has 104 atoms.", "method": "Plane-wave PAW DFT, with a dipole correction, a 2×2 k-mesh and 0.03 eV of Gaussian smearing, from which the energies are extrapolated to none. r²SCAN+rVV10 (cutoff 570 eV) chose the structures. PBEsol (510 eV) and rev-vdW-DF2 (510 eV) relaxed those again wherever they give a value, with no wider search. All are on r²SCAN+rVV10's lattice. HSE06+D3(BJ) (510 eV) gives single points on r²SCAN+rVV10's structures. In the DFT code each final energy had a search for lower electronic states with collinear spins, which doesn't try every magnetic order. There is no spin–orbit, zero-point or thermal term, and no vibrations were calculated. The free atom is in each method's lowest state, which needn't be the real atom's.", "search": "The learned potentials PET-MAD-S v1.6.0 and PET-OMat-S v1.0.0 (with D3) and a third one relaxed 626 random, grown and altered starts, and any that split or came within 4.3 Å of its periodic image was dropped. r²SCAN+rVV10 at 450 eV on a 1×1 k-mesh shifted off Γ began to relax 21 of their low structures, and went on with 14, of which 3 had the full settings. A potential also chose some of the relaxations' steps, but every structure here ends on DFT's own forces (at most 0.06 eV/Å, or 0.08 in the other relaxed methods).", "definitions": "A cluster is heaped if an atom sits on top of others, or stands over 1.2 Å above one and clearly further from the slab, so an upright one counts. Any other is called flat, and can be tilted, puckered or even three-dimensional. Either may be a saddle. One under which a bond of the slab has parted counts apart, as reacted. Reactions, alloying and defects weren't searched for. But for their difference, the energies are of the lower of flat and heaped, and a positive binding is a gain.", "known_errors": "This method missed our own marks against measurements. In r²SCAN+rVV10, dimers' binding on metals had a median error of 47% (0.09 eV; always guessing the measured median gives 34%), too strong in 6 of 14, with the right sign in 10 of 11 changes over 0.1 eV. Lone atoms' binding, nearly all on metals, had a median error of 26% (0.53 eV; always guessing the measured median gives 15%), too strong in 21 of 26, with the right sign in 48 of 62 changes over 0.1 eV. Whether the flat cluster of six is the lower gave the observed wetting in 50 of 59 pairs, and wrongly said 'wets' in 9 and 'does not wet' in 0, while guessing that metals alone are wetted gets 50. No nitride, silica or passivated face was among these. A search of twice the effort from another seed, on 25 random pairs of this sort, ended over 0.1 eV lower for 8 of 129 structures and as much higher for 1 (by at most 1.2 eV, or 11% of that one's binding against free atoms). It found 6 forms that the first hadn't, and missed 3. With a denser mesh (and a metal one layer thicker) or a wider sheet, the binding per atom of 12 clusters of four against free atoms moved by at most 0.09 eV (2%). Heaped less flat moved by at most 0.11 eV (10% of its mean size), but for one case whose new search missed the lowest heap, by 2.0 eV.", "doubts": ["Some of these results are doubtful; see the notes after them."], "changes_of_form": ["Of the heaped structures that r²SCAN+rVV10 followed, 7 reacted with the surface. So the one that is given may be barely stable, or a saddle."], "forms_not_found": {"flat": "Of the flat structures that r²SCAN+rVV10 followed, 5 reacted with the surface."}, "structures_in_r²SCAN+rVV10": {"surface_cell_ang": [[12.86, 0.0], [-2.05, 12.69]], "heaped": {"shape": "three-dimensional", "raised_atoms": 4, "distances_between_neighbours_ang": [2.33, 2.37, 2.37, 2.4, 2.41, 2.42, 2.45, 2.5, 2.51, 2.81, 2.84, 2.84], "each_atom's_nearest_in_the_slab_ang": ["H 3.83", "O 2.40", "H 3.69", "H 3.68", "O 2.27", "H 3.87"], "heights_over_the_clean_slab's_highest_atom_but_H_ang": [4.07, 2.06, 4.01, 3.58, 2.04, 4.34], "largest_move_of_a_slab_atom_but_H_ang": 0.22, "bader_charge_e": 0.17, "atoms'_Hirshfeld_moments_muB": [-0.2, -0.2, -0.4, 0.4, 0.2, 0.3], "moment_of_the_cell_muB": 0.0, "highest_filled_and_lowest_empty_level_on_the_mesh_from_the_vacuum_eV": [-3.6, -2.99], "binding_within_the_cluster_lifted_off_and_frozen_eV": 24.42, "binding_of_that_frozen_cluster_to_the_slab_eV": 1.61, "distance_to_its_periodic_image_ang": 9.2, "atoms_from_its_middle_ang": ["W -0.08 -1.65 0.72", "W 1.13 -1.30 -1.29", "W 1.31 0.27 0.66", "W -0.16 2.11 0.23", "W -0.73 0.23 -1.31", "W -1.48 0.34 0.99"], "nearest_slab_atoms_ang": ["O -1.83 0.53 -3.28", "O 1.75 -2.50 -3.27", "H -3.48 -0.96 -2.06", "Si 0.47 -3.58 -3.35", "H 0.35 -4.26 -2.06", "Si -0.92 1.36 -4.41", "Si -3.23 -0.40 -3.38", "O 2.92 -0.25 -3.96", "O 0.55 0.73 -4.41"]}, "reacted": {"shape": "three-dimensional", "distances_between_neighbours_ang": [2.39, 2.4, 2.41, 2.44, 2.45, 2.48, 2.48, 2.5, 2.5, 2.8, 2.85, 2.95], "each_atom's_nearest_in_the_slab_ang": ["H 1.77, Si 2.54", "H 3.60", "H 1.78, Si 2.51", "H 2.21, O 2.44", "H 2.17, O 2.49", "H 3.70"], "heights_over_the_clean_slab's_highest_atom_but_H_ang": [2.11, 3.74, 2.47, 1.59, 1.35, 3.9], "slab_bonds_parted": {"H–Si": 2}, "largest_move_of_a_slab_atom_but_H_ang": 0.16, "bader_charge_e": 1.38, "atoms'_Hirshfeld_moments_muB": [0.2, 0.5, 0.3, 0.2, 0.2, 0.4], "moment_of_the_cell_muB": 2.0, "highest_filled_and_lowest_empty_level_on_the_mesh_from_the_vacuum_eV": [-3.98, -3.2], "distance_to_its_periodic_image_ang": 9.5, "atoms_from_its_middle_ang": ["W -0.29 -1.74 -0.42", "W -1.24 0.33 1.21", "W 0.32 1.79 -0.06", "W 1.55 -0.20 -0.93", "W -1.34 0.38 -1.18", "W 1.00 -0.57 1.38"], "nearest_slab_atoms_ang": ["H -0.34 -3.39 -1.04", "H 0.18 3.52 -0.48", "H -3.24 1.33 -1.60", "H 3.65 -0.84 -1.20", "O 2.68 0.44 -3.00", "O -2.59 -0.35 -3.20", "Si 0.29 2.64 -2.42", "Si 0.19 -2.17 -2.87", "Si -3.52 0.99 -3.06", "Si 4.01 -0.41 -2.61", "Si 1.42 0.40 -4.10", "O 0.75 -1.05 -4.00", "O 1.63 3.60 -2.55", "O 0.44 1.61 -3.75", "O -1.27 -2.59 -3.55"]}}, "states_in_HSE06+D3(BJ)": {"heaped": {"moment_of_the_cell_muB": 0.0, "highest_filled_and_lowest_empty_level_on_the_mesh_from_the_vacuum_eV": [-3.71, -2.7]}, "clean slab": {"band_edges_from_the_vacuum_on_a_2x2_mesh_through_Gamma_eV": [-8.93, -0.38]}}, "lone_adatom": {"binding_against_the_free_atom_eV": {"r²SCAN+rVV10": 0.42, "PBEsol": 0.5, "rev-vdW-DF2": 0.4, "HSE06+D3(BJ)": 0.52}, "in_r²SCAN+rVV10": {"each_atom's_nearest_in_the_slab_ang": ["H 2.26, H 2.35"], "heights_over_the_clean_slab's_highest_atom_but_H_ang": [1.9], "largest_move_of_a_slab_atom_but_H_ang": 0.04, "bader_charge_e": 0.12, "atoms'_Hirshfeld_moments_muB": [5.4], "moment_of_the_cell_muB": 6.0, "highest_filled_and_lowest_empty_level_on_the_mesh_from_the_vacuum_eV": [-4.29, -1.74]}}, "free_atom's_unpaired_electrons": {"r²SCAN+rVV10": 6.0, "PBEsol": 6.0, "rev-vdW-DF2": 6.0, "HSE06+D3(BJ)": 6.0}, "bulk_metal_cohesive_energy_eV": {"r²SCAN+rVV10": 8.35, "PBEsol": 9.14, "rev-vdW-DF2": 8.73}, "clean_slab_in_r²SCAN+rVV10": {"band_edges_from_the_vacuum_on_a_2x2_mesh_through_Gamma_eV": [-8.14, -0.75]}, "other_runs": "Those of the lone adatom, the clean slab and the other references are in this pair's record of two atoms, and each smaller cluster's in its own.", "notes_on_the_results": {"doubts": ["With 6 W, a heaped structure that was about 1.9 eV lower on the rough settings didn't keep that form as it was relaxed further. So the heaped one that is left lies high, and the energies that would rest on it are left out.", "With 1, 2, 3, 4, 5 and 6 W a reacted structure lies lower in r²SCAN+rVV10, so the intact ones that the energies use are only metastable.", "The program questioned the state or energy of the heaped cluster in PBEsol (unconfirmed_state), the heaped cluster in rev-vdW-DF2 (unconfirmed_state) and the heaped cluster in HSE06+D3(BJ) (unconfirmed_state)."]}, "run_times": ["relaxations with a learned potential, and not DFT, 4 runs (110 atoms): 1 to 47 s each on one shared H100.", "search for a cluster's structures on the learned potential PET-MAD-S v1.6.0 (110 atoms): 1,589 s on 8 vCPUs (Intel Xeon).", "search for a cluster's structures on the learned potential PET-OMat-S v1.0.0 (110 atoms): 1,503 s on 8 vCPUs (Intel Xeon).", "r²SCAN+rVV10 points of a first look at a cluster (first steps chosen on PET-OMat-S v1.0.0, corrected to them), in the DFT code, 10 runs (110 atoms): 359 to 1,067 s each on 8 vCPUs (AMD EPYC, AMD EPYC 9755, Intel Xeon).", "r²SCAN+rVV10 points of a first look at a cluster, in the DFT code, 7 runs (110 atoms): 309 to 1,605 s each on 8 vCPUs (AMD EPYC, AMD EPYC 9755, Intel Xeon).", "r²SCAN+rVV10 points of a first look at a cluster (first steps chosen on PET-MAD-S v1.6.0, corrected to them), in the DFT code, 4 runs (110 atoms): 308 to 542 s each on 8 vCPUs (AMD EPYC, AMD EPYC 9755).", "r²SCAN+rVV10 points that relax a cluster (first steps chosen on PET-OMat-S v1.0.0, corrected to them), in the DFT code, 6 runs (110 atoms): 1,208 to 2,738 s each on 8 vCPUs (AMD EPYC, Intel Xeon).", "r²SCAN+rVV10 points that relax a cluster (first steps chosen on PET-MAD-S v1.6.0, corrected to them), in the DFT code, 3 runs (110 atoms): 399 to 3,005 s each on 8 vCPUs (AMD EPYC, Intel Xeon).", "r²SCAN+rVV10 points that relax a cluster, in the DFT code, 5 runs (110 atoms): 286 to 1,412 s each on 8 vCPUs (AMD EPYC, Intel Xeon).", "r²SCAN+rVV10 points that relax a cluster, with the search for lower states, in the DFT code, 3 runs (110 atoms): 625 to 2,461 s each on 16 vCPUs (AMD EPYC, Intel Xeon).", "PBEsol points that relax a cluster, with the search for lower states, in the DFT code (110 atoms): 401 s on 16 vCPUs (AMD EPYC).", "rev-vdW-DF2 points that relax a cluster, with the search for lower states, in the DFT code (110 atoms): 813 s on 16 vCPUs (Intel Xeon).", "HSE06+D3(BJ) single point of a cluster on its slab, with the search for lower states, in the DFT code (110 atoms): 136 s on one H100.", "r²SCAN+rVV10 single points of a cluster lifted off its slab, with the search for lower states, in the DFT code (6 atoms): 312 s on 8 vCPUs (AMD EPYC 9755)."]}